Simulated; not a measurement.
{"series": "Selective deposition: each precursor on a layer of SiMe₂(nBu)(NMe₂) [butyl(dimethylamino)dimethylsilane] on amorphous SiO₂ with 4.1 OH per nm²", "what_changes": "the precursor", "about": "These values are gathered from the members' own records, and the series may have further members that aren't given here. A pair of members is compared in the methods that have both. The methods disagree on it if two put it in opposite orders, each by more than any stated margin, and it's otherwise too close to tell if one is within that margin. Signs are counted likewise. A percentage is null where the mean size is within the margin. Agreement between methods doesn't show that they're right.", "quantities": [{"quantity": "the whole precursor's adsorption energy on the full layer, in eV", "methods_and_checks": ["Plane-wave PAW DFT on slabs in the DFT code. Learned potentials proposed the structures, r²SCAN+rVV10 converged them, and any other method is a single point on those. Energies have no zero-point terms. Each member has the fastest of its searched reactions, by transition-state theory at 250 °C and 10 Pa, so the sort can change along the series. A product can fall back until its by-product leaves, or until a further step uses it up, which is assumed to take a second. An H atom that splits off an arriving molecule on a metal is assumed not to return. The layer is one packing in a small periodic cell, on an ideal slab, and a missing molecule repeats in every cell. A real layer has a range of gaps, and boundaries and dirt, and can spread aside to make room. A co-reactant can also change it, as by hydrolysing a silane's remaining ligands. So these numbers don't say whether a real film grows. No barrier in a layer has been checked against a measurement. Forty cases on layers were searched again, from another seed and with twice the effort. In r²SCAN+rVV10, 76 bound states moved by 0.06 eV on average (5% of the binding), and three were lower by 0.2 to 0.9 eV. 126 reactions' tops moved by 0.15 eV (13% of their mean distance from the gas's level): 12 were lower by 0.2 to 1.3 eV, and 14 higher by 0.2 to 1.0. So the fastest rate at 250 °C moved over a hundredfold on 17 of 75 faces. Both searches share their potentials and their rules for sites, and can miss the same path. These are calculated steps on ideal slabs, and no forecast of whether or where a film grows, even where the methods agree. A rule that we built on such steps called 22 of 50 published cases of selective deposition rightly (44%), where always saying “no selectivity” gets 25."], "members": [{"member": "HfCl₄ [hafnium tetrachloride]", "r²SCAN+rVV10": -0.8, "rev-vdW-DF2": -0.63, "optB88-vdW": -0.89, "HSE06-D3(BJ)": -0.94, "ωB97M-V": -0.96}, {"member": "HfCp(NMe₂)₃ [(cyclopentadienyl)tris(dimethylamido)hafnium]", "r²SCAN+rVV10": -0.76, "rev-vdW-DF2": -0.71, "optB88-vdW": -1.1, "HSE06-D3(BJ)": -0.83, "ωB97M-V": -0.92}, {"member": "Mo(CO)₆ [hexacarbonylmolybdenum]", "r²SCAN+rVV10": -0.46, "rev-vdW-DF2": -0.39, "optB88-vdW": -0.61, "HSE06-D3(BJ)": -0.52, "ωB97M-V": -0.49}, {"member": "MoCl₅ [molybdenum pentachloride]", "r²SCAN+rVV10": -0.67, "rev-vdW-DF2": -0.61, "optB88-vdW": -0.88, "HSE06-D3(BJ)": -0.83}, {"member": "MoO₂Cl₂ [dichlorodioxomolybdenum]", "r²SCAN+rVV10": -0.53, "rev-vdW-DF2": -0.46, "optB88-vdW": -0.68, "HSE06-D3(BJ)": -0.68, "ωB97M-V": -0.57}, {"member": "Ru(EtCp)₂ [bis(ethylcyclopentadienyl)ruthenium]", "r²SCAN+rVV10": -0.73, "rev-vdW-DF2": -0.68, "optB88-vdW": -0.98, "HSE06-D3(BJ)": -0.78, "ωB97M-V": -0.86}, {"member": "Ru(tmm)(CO)₃ [tricarbonyl(trimethylenemethane)ruthenium]", "r²SCAN+rVV10": -0.42, "rev-vdW-DF2": -0.39, "optB88-vdW": -0.59, "HSE06-D3(BJ)": -0.45, "ωB97M-V": -0.47}, {"member": "RuO₄ [ruthenium tetroxide]", "r²SCAN+rVV10": -0.6, "rev-vdW-DF2": -0.49, "optB88-vdW": -0.68, "HSE06-D3(BJ)": -0.64}]}, {"quantity": "the energy of the fastest reaction's top on the full layer, from the reactants, in eV", "methods_and_checks": ["Plane-wave PAW DFT on slabs in the DFT code. Learned potentials proposed the structures, r²SCAN+rVV10 converged them, and any other method is a single point on those. Energies have no zero-point terms. Each member has the fastest of its searched reactions, by transition-state theory at 250 °C and 10 Pa, so the sort can change along the series. A product can fall back until its by-product leaves, or until a further step uses it up, which is assumed to take a second. An H atom that splits off an arriving molecule on a metal is assumed not to return. The layer is one packing in a small periodic cell, on an ideal slab, and a missing molecule repeats in every cell. A real layer has a range of gaps, and boundaries and dirt, and can spread aside to make room. A co-reactant can also change it, as by hydrolysing a silane's remaining ligands. So these numbers don't say whether a real film grows. No barrier in a layer has been checked against a measurement. Forty cases on layers were searched again, from another seed and with twice the effort. In r²SCAN+rVV10, 76 bound states moved by 0.06 eV on average (5% of the binding), and three were lower by 0.2 to 0.9 eV. 126 reactions' tops moved by 0.15 eV (13% of their mean distance from the gas's level): 12 were lower by 0.2 to 1.3 eV, and 14 higher by 0.2 to 1.0. So the fastest rate at 250 °C moved over a hundredfold on 17 of 75 faces. Both searches share their potentials and their rules for sites, and can miss the same path. These are calculated steps on ideal slabs, and no forecast of whether or where a film grows, even where the methods agree. A rule that we built on such steps called 22 of 50 published cases of selective deposition rightly (44%), where always saying “no selectivity” gets 25."], "members": [{"member": "HfCl₄ [hafnium tetrachloride]", "note": "O–H* + HfCl₄ → O–HfCl₃* + HCl.", "r²SCAN+rVV10": 0.06, "rev-vdW-DF2": 0.2, "optB88-vdW": -0.06, "HSE06-D3(BJ)": -0.01, "ωB97M-V": -0.01}, {"member": "HfCp(NMe₂)₃ [(cyclopentadienyl)tris(dimethylamido)hafnium]", "note": "O–H* + HfCp(NMe₂)₃ → O–Hf(C₅H₅)(NMe₂)₂* + HNMe₂.", "r²SCAN+rVV10": 0.21, "rev-vdW-DF2": 0.36, "optB88-vdW": -0.08, "HSE06-D3(BJ)": 0.21, "ωB97M-V": 0.05}, {"member": "Mo(CO)₆ [hexacarbonylmolybdenum]", "note": "Mo(CO)₆ → Mo(CO)₅* + CO.", "r²SCAN+rVV10": 1.22, "rev-vdW-DF2": 1.39, "optB88-vdW": 1.02, "HSE06-D3(BJ)": 1.18, "ωB97M-V": 1.0}, {"member": "MoCl₅ [molybdenum pentachloride]", "note": "O–H* + MoCl₅ → O–MoCl₄* + HCl. Its top is a constrained structure, and no saddle.", "r²SCAN+rVV10": 0.5, "rev-vdW-DF2": 0.65, "optB88-vdW": 0.4, "HSE06-D3(BJ)": 0.4}, {"member": "MoO₂Cl₂ [dichlorodioxomolybdenum]", "note": "O–H* + MoO₂Cl₂ → O–MoO₂Cl* + HCl.", "r²SCAN+rVV10": 0.44, "rev-vdW-DF2": 0.56, "optB88-vdW": 0.36, "HSE06-D3(BJ)": 0.37, "ωB97M-V": 0.47}, {"member": "Ru(EtCp)₂ [bis(ethylcyclopentadienyl)ruthenium]", "note": "O–H* + Ru(EtCp)₂ → O–Ru(EtCp)* + EtCpH.", "r²SCAN+rVV10": 1.85, "rev-vdW-DF2": 1.97, "optB88-vdW": 1.49, "HSE06-D3(BJ)": 2.15, "ωB97M-V": 1.95}, {"member": "Ru(tmm)(CO)₃ [tricarbonyl(trimethylenemethane)ruthenium]", "note": "O–H* + Ru(tmm)(CO)₃ → O–Ru(CO)₃(tmm·H)*. Its top is a constrained structure, and no saddle.", "r²SCAN+rVV10": 1.11, "rev-vdW-DF2": 1.12, "optB88-vdW": 0.81, "HSE06-D3(BJ)": 1.12, "ωB97M-V": 1.17}, {"member": "RuO₄ [ruthenium tetroxide]", "note": "[C₆H₁₄Si]H* + RuO₄ → [C₆H₁₄Si]ORuO₂(OH)*, where the inhibitor's group is in square brackets.", "r²SCAN+rVV10": 0.49, "rev-vdW-DF2": 0.51, "optB88-vdW": 0.41, "HSE06-D3(BJ)": 0.38}]}, {"quantity": "the whole precursor's adsorption energy on the layer with one molecule missing, in eV", "methods_and_checks": ["Plane-wave PAW DFT on slabs in the DFT code. Learned potentials proposed the structures, r²SCAN+rVV10 converged them, and any other method is a single point on those. Energies have no zero-point terms. Each member has the fastest of its searched reactions, by transition-state theory at 250 °C and 10 Pa, so the sort can change along the series. A product can fall back until its by-product leaves, or until a further step uses it up, which is assumed to take a second. An H atom that splits off an arriving molecule on a metal is assumed not to return. The layer is one packing in a small periodic cell, on an ideal slab, and a missing molecule repeats in every cell. A real layer has a range of gaps, and boundaries and dirt, and can spread aside to make room. A co-reactant can also change it, as by hydrolysing a silane's remaining ligands. So these numbers don't say whether a real film grows. No barrier in a layer has been checked against a measurement. Forty cases on layers were searched again, from another seed and with twice the effort. In r²SCAN+rVV10, 76 bound states moved by 0.06 eV on average (5% of the binding), and three were lower by 0.2 to 0.9 eV. 126 reactions' tops moved by 0.15 eV (13% of their mean distance from the gas's level): 12 were lower by 0.2 to 1.3 eV, and 14 higher by 0.2 to 1.0. So the fastest rate at 250 °C moved over a hundredfold on 17 of 75 faces. Both searches share their potentials and their rules for sites, and can miss the same path. These are calculated steps on ideal slabs, and no forecast of whether or where a film grows, even where the methods agree. A rule that we built on such steps called 22 of 50 published cases of selective deposition rightly (44%), where always saying “no selectivity” gets 25."], "members": [{"member": "HfCl₄ [hafnium tetrachloride]", "r²SCAN+rVV10": -0.93, "rev-vdW-DF2": -0.76, "optB88-vdW": -1.03, "HSE06-D3(BJ)": -1.06, "ωB97M-V": -1.02}, {"member": "HfCp(NMe₂)₃ [(cyclopentadienyl)tris(dimethylamido)hafnium]", "r²SCAN+rVV10": -1.05, "rev-vdW-DF2": -0.95, "optB88-vdW": -1.34, "HSE06-D3(BJ)": -1.1, "ωB97M-V": -1.08}, {"member": "Mo(CO)₆ [hexacarbonylmolybdenum]", "r²SCAN+rVV10": -0.59, "rev-vdW-DF2": -0.47, "optB88-vdW": -0.76, "HSE06-D3(BJ)": -0.64, "ωB97M-V": -0.6}, {"member": "MoCl₅ [molybdenum pentachloride]", "r²SCAN+rVV10": -0.68, "rev-vdW-DF2": -0.63, "optB88-vdW": -0.91, "HSE06-D3(BJ)": -0.87}, {"member": "MoO₂Cl₂ [dichlorodioxomolybdenum]", "r²SCAN+rVV10": -0.69, "rev-vdW-DF2": -0.53, "optB88-vdW": -0.74, "HSE06-D3(BJ)": -0.79, "ωB97M-V": -0.67}, {"member": "Ru(EtCp)₂ [bis(ethylcyclopentadienyl)ruthenium]", "r²SCAN+rVV10": -1.12, "rev-vdW-DF2": -1.0, "optB88-vdW": -1.4, "HSE06-D3(BJ)": -1.17, "ωB97M-V": -1.24}, {"member": "Ru(tmm)(CO)₃ [tricarbonyl(trimethylenemethane)ruthenium]", "r²SCAN+rVV10": -0.68, "rev-vdW-DF2": -0.57, "optB88-vdW": -0.88, "HSE06-D3(BJ)": -0.73, "ωB97M-V": -0.74}, {"member": "RuO₄ [ruthenium tetroxide]", "r²SCAN+rVV10": -0.55, "rev-vdW-DF2": -0.39, "optB88-vdW": -0.58, "HSE06-D3(BJ)": -0.57}]}, {"quantity": "the energy of the fastest reaction's top on the layer with one molecule missing, from the reactants, in eV", "methods_and_checks": ["Plane-wave PAW DFT on slabs in the DFT code. Learned potentials proposed the structures, r²SCAN+rVV10 converged them, and any other method is a single point on those. Energies have no zero-point terms. Each member has the fastest of its searched reactions, by transition-state theory at 250 °C and 10 Pa, so the sort can change along the series. A product can fall back until its by-product leaves, or until a further step uses it up, which is assumed to take a second. An H atom that splits off an arriving molecule on a metal is assumed not to return. The layer is one packing in a small periodic cell, on an ideal slab, and a missing molecule repeats in every cell. A real layer has a range of gaps, and boundaries and dirt, and can spread aside to make room. A co-reactant can also change it, as by hydrolysing a silane's remaining ligands. So these numbers don't say whether a real film grows. No barrier in a layer has been checked against a measurement. Forty cases on layers were searched again, from another seed and with twice the effort. In r²SCAN+rVV10, 76 bound states moved by 0.06 eV on average (5% of the binding), and three were lower by 0.2 to 0.9 eV. 126 reactions' tops moved by 0.15 eV (13% of their mean distance from the gas's level): 12 were lower by 0.2 to 1.3 eV, and 14 higher by 0.2 to 1.0. So the fastest rate at 250 °C moved over a hundredfold on 17 of 75 faces. Both searches share their potentials and their rules for sites, and can miss the same path. These are calculated steps on ideal slabs, and no forecast of whether or where a film grows, even where the methods agree. A rule that we built on such steps called 22 of 50 published cases of selective deposition rightly (44%), where always saying “no selectivity” gets 25."], "members": [{"member": "HfCl₄ [hafnium tetrachloride]", "note": "O–H* + HfCl₄ → O–HfCl₃* + HCl.", "r²SCAN+rVV10": -0.35, "rev-vdW-DF2": -0.23, "optB88-vdW": -0.49, "HSE06-D3(BJ)": -0.44, "ωB97M-V": -0.32}, {"member": "HfCp(NMe₂)₃ [(cyclopentadienyl)tris(dimethylamido)hafnium]", "note": "O–H* + HfCp(NMe₂)₃ → O–Hf(C₅H₅)(NMe₂)₂* + HNMe₂.", "r²SCAN+rVV10": -0.9, "rev-vdW-DF2": -0.82, "optB88-vdW": -1.2, "HSE06-D3(BJ)": -0.95, "ωB97M-V": -0.92}, {"member": "Mo(CO)₆ [hexacarbonylmolybdenum]", "note": "Mo(CO)₆ → Mo(CO)₅* + CO.", "r²SCAN+rVV10": 0.77, "rev-vdW-DF2": 0.93, "optB88-vdW": 0.55, "HSE06-D3(BJ)": 0.73, "ωB97M-V": 0.69}, {"member": "MoCl₅ [molybdenum pentachloride]", "note": "O–H* + MoCl₅ → O–MoCl₄* + HCl.", "r²SCAN+rVV10": -0.01, "rev-vdW-DF2": 0.09, "optB88-vdW": -0.17, "HSE06-D3(BJ)": -0.08}, {"member": "MoO₂Cl₂ [dichlorodioxomolybdenum]", "note": "O–H* + MoO₂Cl₂ → O–MoO₂Cl* + HCl.", "r²SCAN+rVV10": 0.04, "rev-vdW-DF2": 0.19, "optB88-vdW": 0.0, "HSE06-D3(BJ)": 0.01, "ωB97M-V": 0.15}, {"member": "Ru(EtCp)₂ [bis(ethylcyclopentadienyl)ruthenium]", "note": "O–H* + Ru(EtCp)₂ → O–Ru(EtCp)* + EtCpH.", "r²SCAN+rVV10": 0.95, "rev-vdW-DF2": 0.98, "optB88-vdW": 0.5, "HSE06-D3(BJ)": 1.13, "ωB97M-V": 1.1}, {"member": "Ru(tmm)(CO)₃ [tricarbonyl(trimethylenemethane)ruthenium]", "note": "O–H* + Ru(tmm)(CO)₃ → O–Ru(CO)₃(tmm·H)*. Its top is a constrained structure, and no saddle.", "r²SCAN+rVV10": 0.65, "rev-vdW-DF2": 0.71, "optB88-vdW": 0.37, "HSE06-D3(BJ)": 0.71, "ωB97M-V": 0.74}, {"member": "RuO₄ [ruthenium tetroxide]", "note": "[C₆H₁₄Si]H* + RuO₄ → [C₆H₁₄Si]ORuO₂(OH)*, where the inhibitor's group is in square brackets.", "r²SCAN+rVV10": 0.6, "rev-vdW-DF2": 0.66, "optB88-vdW": 0.56, "HSE06-D3(BJ)": 0.58}]}]}